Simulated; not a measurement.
{"material": "Cm ScAl₃N₄(010) [wurtzite (11-20)] on R-3m YOF(0001)", "family": "junctions of semiconductors and insulators", "design": {"substrate": "YOF", "film": "ScAl3N4", "fit": 1}, "method": "One abrupt interface between two stoichiometric slabs in vacuum, at 0 K, with the film strained to the substrate. Indices are on the axes of each space group's standard setting. Each crystal was relaxed beforehand in r²SCAN+rVV10 in VASP. The learned potential PET-MAD ranked its faces and endings, and with D3 chose the arrangement, and but for magnetic metals and some other magnets set the film's thinning and inner displacements and each slab's far face, which DFT holds as they are. r²SCAN+rVV10 in our DFT code (PAW, 480 eV, dipole correction) relaxed up to 6 Å on each side of the interface, and the same atoms of each slab alone, for up to three pairs of endings. The values are those of the pair with the highest work of separation less the cost of its two cuts, which is the potential's less what the bare slabs gain in DFT. Band edges are those of the unstrained bulk crystals in HSE06, plus any spin–orbit shift from r²SCAN in VASP, lined up by the atoms' potentials in each slab's middle, and followed to the interface along any field there.", "check_against_measurements": {"summary": "The valence offsets were compared with published measurements on 103 pairs, whatever face was measured, and the conduction offsets on 40, many of them derived from measured gaps. They were 0.91 and 0.93 eV off (root mean square). Half of the valence offsets were within 0.38 eV, but 19 missed by over 1 eV, and the worst by 3.9 eV. Sorted afterwards, those with a face that is said to be made neutral by a partly filled plane, or with a warning of a field, did no better than predicting no change, and those with a gap of over 6 eV were about 1.2 eV off. The work and the dipole are unchecked. About a fifth of the library was added after this comparison: most of its magnets, ordered alloys and semimetals, every crystal of over 24 atoms, and those with Pr, Nd or a noble gas.", "properties": {"valence offset": {"bar": "missed, with a mean error in a change of 0.92 eV, against a bar of 0.35 and 1.76 for predicting no change", "least_change_taken_as_resolved": "0.95 eV"}, "conduction offset": {"bar": "missed, with a mean error in a change of 0.70 eV, against a bar of 0.35 and 1.42 for predicting no change", "least_change_taken_as_resolved": "0.95 eV"}}}, "known_limit": "Our DFT code often warns that a k-mesh, which is shifted off Γ, lacks the crystal's symmetry. For 107 bulk crystals with that warning, the HSE06 gaps were within 0.1 eV of VASP's. Its effect on the slabs is untested.", "warnings": ["ScAl₃N₄ is a small ordered cell, which stands for a crystal whose mixed atoms are usually disordered. Its gap and band edges may differ from a random one's by a few tenths of an eV.", "Nothing tests how far the two crystals would react in time, or whether this interface could be grown. Other faces, endings or oxygen contents can give very different values."], "caution": "Some of these results are doubtful; see the notes after them.", "substrate": {"formula": "YOF", "space_group": "R-3m", "lattice_lengths_A": [3.786, 3.786, 18.832], "face": "(0001)", "cells_in_the_ending": 1, "outer_planes_before_relaxing": "F, Y at 1.0 Å, O at 1.6 Å", "on_the_relaxed_bare_face": "each element's outermost atom lies at a depth of 0.0 Å for F, 1.1 Å for Y and 1.6 Å for O", "hse06_gap_eV": 6.66, "r2scan_rvv10_gap_without_spin_orbit_coupling_eV": 5.47, "spin_orbit_coupling_included": true, "bare_ionisation_energy_eV": 7.53, "bare_electron_affinity_eV": 0.87}, "film": {"formula": "ScAl3N4", "space_group": "Cm", "lattice_lengths_A": [11.554, 3.202, 5.592], "face": "(010)", "cells_in_the_ending": 1, "outer_planes_before_relaxing": "ScAl₃N₄, ScAl₃N₄ at 1.6 Å", "on_the_relaxed_bare_face": "each element's outermost atom lies at a depth of 0.0 Å for Sc, 0.1 Å for N and 0.4 Å for Al", "note": "The lattice lengths are the unstrained crystal's, and the bare levels the strained film's.", "hse06_gap_eV": 5.04, "r2scan_rvv10_gap_without_spin_orbit_coupling_eV": 4.23, "spin_orbit_coupling_included": false, "bare_ionisation_energy_eV": 6.05, "bare_electron_affinity_eV": 1.01}, "fit": "2 cells of ScAl₃N₄(010) on 9 of YOF(0001), with [102] along [1-210], in 111.7 Å² and 354 atoms; the film is strained by +1.6% and −2.7% in the plane and +0.6% along its normal", "values": {"valence_offset_eV": 2.41, "conduction_offset_eV": 0.79, "work_of_separation_J_per_m2": 0.88, "shortest_distance_across_A": 1.77, "interface_dipole_eV": 0.92, "alignment": "staggered (type II), with the lower conduction edge in YOF and the higher valence edge in ScAl₃N₄"}, "standard_errors": {}, "definitions": {"valence_offset_eV": "The film's valence edge less the substrate's.", "conduction_offset_eV": "The film's conduction edge less the substrate's.", "work_of_separation_J_per_m2": "The energy to part the interface into two relaxed slabs, with the film still strained.", "shortest_distance_across_A": "The shortest distance between an atom of the substrate and one of the film.", "interface_dipole_eV": "How far joining raises the film's levels against the substrate's, from where a common vacuum level puts them."}, "search": ["the learned potential PET-MAD, with D3's dispersion, relaxed 32 placings, and has a work of separation of 1.12 J/m² for this one", "YOF ends, before relaxing and in one cell of its face, in F, Y at 1.0 Å, O at 1.6 Å", "ScAl₃N₄ ends, before relaxing and in one cell of its face, in ScAl₃N₄, ScAl₃N₄ at 1.6 Å", "ScAl₃N₄'s indices are on its ordered cell's axes, and its (010) is the (11-20) face of its parent wurtzite"], "other_endings": [], "bonding": "shortest distance across 1.77 Å (Al–F, the film's atom first); contacts within 1.17 times their covalent radii and 0.7 Å of both atoms' shortest: Al–F 4.5 per nm² at 1.77–1.96 Å, Sc–F 1.8 per nm² at 2.20–2.31 Å, N–Y 2.7 per nm² at 2.39–2.92 Å", "structure": {"cell_A": [[11.358, 0.0, 0.0], [-5.679, 9.836, 0.0], [0.0, 0.0, 50.4]], "symbols": "F Y O O Y F F Y O O Y F F Y O O Y F F Y O O Y F F Y O O Y F F Y O O Y F F Y O O Y F F Y O O Y F F Y O O Y F F Y O O Y F F Y O O Y F F Y O O Y F F Y O O Y F F Y O O Y F F Y O O Y F F Y O O Y F F Y O O Y F F Y O O Y F F Y O O Y F F Y O O Y F F Y O O Y F F Y O O Y F F Y O O Y F F Y O O Y F F Y O O Y F F Y O O Y F F Y O O Y F Sc Al Al Al N N N N Sc Al Al Al N N N N Sc Al Al Al N N N N Sc Al Al Al N N N N Sc Al Al Al N N N N Sc Al Al Al N N N N Sc Al Al Al N N N N Sc Al Al Al N N N N Sc Al Al Al N N N N Sc Al Al Al N N N N Sc Al Al Al N N N N Sc Al Al Al N N N N Sc Al Al Al N N N N Sc Al Al Al N N N N Sc Al Al Al N N N N Sc Al Al Al N N N N Sc Al Al Al N N N N Sc Al Al Al N N N N Sc Al Al Al N N N N Sc Al Al Al N N N N Sc Al Al Al N N N N Sc Al Al Al N N N N Sc Al Al Al N N N N Sc Al Al Al N N N N", "substrate_atoms": 162, "positions_from_the_learned_potential_A": [[1.9, 1.1, 6.57], [0.0, 2.19, 7.63], [0.0, 0.0, 8.2], [0.0, 2.19, 9.88], [9.46, 3.28, 10.45], [1.89, 1.09, 11.51], [1.89, 3.28, 12.86], [1.89, 1.09, 13.91], [0.0, 2.19, 14.46], [1.89, 1.09, 16.18], [0.0, 2.19, 16.74], [0.0, 0.0, 17.78], [0.02, 2.21, 19.21], [-1.83, 3.28, 20.2], [1.93, 1.1, 20.8], [2.01, 3.27, 22.57], [1.93, 1.07, 23.07], [0.75, 2.85, 24.66], [0.0, 4.38, 6.57], [-1.89, 5.46, 7.63], [-1.89, 3.28, 8.2], [-1.89, 5.47, 9.88], [7.57, 6.56, 10.45], [0.0, 4.37, 11.51], [-0.0, 6.56, 12.86], [0.0, 4.37, 13.91], [-1.89, 5.46, 14.46], [-0.0, 4.37, 16.18], [-1.89, 5.46, 16.74], [-1.89, 3.28, 17.78], [-1.89, 5.45, 19.21], [7.54, 6.54, 20.16], [0.07, 4.43, 20.85], [-0.01, 6.66, 22.6], [0.06, 4.47, 23.1], [-1.99, 5.28, 23.92], [-1.89, 7.65, 6.57], [-3.79, 8.74, 7.63], [-3.78, 6.56, 8.2], [-3.79, 8.74, 9.88], [11.36, 0.0, 10.45], [-1.89, 7.65, 11.51], [-1.89, 9.84, 12.86], [-1.89, 7.65, 13.91], [-3.79, 8.74, 14.46], [-1.89, 7.65, 16.18], [-3.79, 8.74, 16.74], [-3.79, 6.56, 17.78], [-3.81, 8.74, 19.19], [0.02, 0.03, 20.18], [-1.93, 7.64, 20.76], [-1.88, 9.83, 22.56], [-2.06, 7.58, 22.98], [-4.06, 8.6, 24.14], [5.68, 1.1, 6.57], [3.79, 2.19, 7.63], [3.79, 0.0, 8.2], [3.79, 2.19, 9.88], [1.89, 3.28, 10.45], [5.68, 1.09, 11.51], [5.68, 3.28, 12.86], [5.68, 1.09, 13.91], [3.79, 2.19, 14.46], [5.68, 1.09, 16.18], [3.79, 2.19, 16.74], [3.79, 0.0, 17.78], [3.77, 2.19, 19.16], [1.94, 3.31, 20.24], [5.66, 1.1, 20.69], [5.58, 3.28, 22.51], [5.77, 1.12, 22.9], [5.14, 0.8, 24.95], [3.79, 4.38, 6.57], [1.89, 5.46, 7.63], [1.89, 3.28, 8.2], [1.89, 5.47, 9.88], [-0.0, 6.56, 10.45], [3.79, 4.37, 11.51], [3.79, 6.56, 12.86], [3.79, 4.37, 13.91], [1.89, 5.46, 14.46], [3.79, 4.37, 16.18], [1.89, 5.46, 16.74], [1.89, 3.28, 17.78], [1.88, 5.47, 19.16], [0.02, 6.58, 20.22], [3.8, 4.39, 20.75], [3.76, 6.5, 22.56], [3.79, 4.38, 23.26], [1.99, 5.67, 24.47], [1.9, 7.65, 6.57], [0.0, 8.74, 7.63], [0.0, 6.56, 8.2], [0.0, 8.74, 9.88], [3.79, 0.0, 10.45], [1.89, 7.65, 11.51], [1.89, 9.84, 12.86], [1.89, 7.65, 13.91], [0.0, 8.74, 14.46], [1.89, 7.65, 16.18], [0.0, 8.74, 16.74], [0.0, 6.56, 17.78], [-0.01, 8.73, 19.18], [-1.91, 9.84, 20.18], [1.9, 7.63, 20.77], [1.83, 9.79, 22.4], [1.92, 7.71, 23.14], [-1.37, 8.06, 24.97], [9.47, 1.1, 6.57], [7.57, 2.19, 7.63], [7.57, 0.0, 8.2], [7.57, 2.19, 9.88], [5.68, 3.28, 10.45], [9.47, 1.09, 11.51], [9.47, 3.28, 12.86], [9.47, 1.09, 13.91], [7.57, 2.19, 14.46], [9.47, 1.09, 16.18], [7.57, 2.19, 16.74], [7.57, 0.0, 17.78], [7.59, 2.19, 19.17], [5.63, 3.29, 20.15], [9.46, 1.08, 20.74], [-1.7, 3.23, 22.5], [9.44, 1.08, 22.93], [7.65, 2.14, 23.78], [7.57, 4.38, 6.57], [5.68, 5.46, 7.63], [5.68, 3.28, 8.2], [5.68, 5.47, 9.88], [3.79, 6.56, 10.45], [7.57, 4.37, 11.51], [7.57, 6.56, 12.86], [7.57, 4.37, 13.91], [5.68, 5.46, 14.46], [7.57, 4.37, 16.18], [5.68, 5.46, 16.74], [5.68, 3.28, 17.78], [5.7, 5.47, 19.18], [3.74, 6.53, 20.19], [7.58, 4.3, 20.78], [7.44, 6.49, 22.42], [7.53, 4.3, 22.94], [5.75, 5.42, 24.4], [5.68, 7.65, 6.57], [3.79, 8.74, 7.63], [3.79, 6.56, 8.2], [3.79, 8.74, 9.88], [7.57, 0.0, 10.45], [5.68, 7.65, 11.51], [5.68, 9.84, 12.86], [5.68, 7.65, 13.91], [3.79, 8.74, 14.46], [5.68, 7.65, 16.18], [3.79, 8.74, 16.74], [3.79, 6.56, 17.78], [3.78, 8.75, 19.16], [1.89, 9.81, 20.13], [5.63, 7.68, 20.77], [0.06, 0.1, 22.5], [5.59, 7.64, 22.94], [3.8, 8.88, 23.84], [0.19, 9.05, 43.83], [6.85, 1.87, 43.25], [9.77, 1.82, 43.39], [-2.92, 9.22, 43.37], [5.25, 1.12, 43.54], [8.28, 0.78, 43.48], [-4.51, 8.48, 43.77], [-1.52, 8.12, 43.5], [8.66, 4.23, 42.15], [-1.61, 7.03, 42.02], [1.43, 6.58, 42.04], [2.67, 9.44, 42.01], [-3.33, 6.19, 42.01], [-0.26, 5.61, 42.0], [1.11, 8.41, 42.13], [4.02, 8.09, 41.96], [0.12, 9.09, 40.47], [6.84, 2.1, 40.36], [9.94, 1.71, 40.4], [-3.01, 9.45, 40.38], [5.15, 1.23, 40.4], [8.25, 0.72, 40.4], [-4.6, 8.45, 40.47], [-1.68, 8.06, 40.39], [8.61, 4.18, 38.81], [-1.69, 7.02, 38.81], [1.41, 6.63, 38.81], [2.66, 9.46, 38.81], [-3.38, 6.15, 38.81], [-0.28, 5.65, 38.81], [1.09, 8.45, 38.81], [3.98, 8.06, 38.81], [0.09, 9.1, 37.2], [6.83, 2.11, 37.2], [9.93, 1.71, 37.2], [-3.02, 9.46, 37.2], [5.14, 1.23, 37.2], [8.24, 0.73, 37.2], [-4.59, 8.45, 37.2], [-1.7, 8.06, 37.2], [8.61, 4.18, 35.59], [-1.69, 7.02, 35.59], [1.41, 6.63, 35.59], [2.66, 9.46, 35.59], [-3.38, 6.15, 35.59], [-0.28, 5.65, 35.59], [1.09, 8.45, 35.59], [3.98, 8.06, 35.59], [0.09, 9.1, 33.98], [6.83, 2.11, 33.98], [9.93, 1.71, 33.98], [-3.02, 9.46, 33.98], [5.14, 1.23, 33.98], [8.24, 0.73, 33.98], [-4.59, 8.45, 33.98], [-1.7, 8.06, 33.98], [8.61, 4.18, 32.37], [-1.69, 7.02, 32.37], [1.41, 6.63, 32.37], [2.66, 9.46, 32.37], [-3.38, 6.15, 32.37], [-0.28, 5.65, 32.37], [1.09, 8.45, 32.37], [3.98, 8.06, 32.37], [0.14, 9.1, 30.68], [6.84, 2.09, 30.77], [9.93, 1.7, 30.76], [-3.0, 9.47, 30.77], [5.15, 1.23, 30.78], [8.24, 0.7, 30.76], [-4.58, 8.45, 30.76], [-1.67, 8.09, 30.81], [8.63, 4.19, 29.09], [-1.64, 7.06, 29.22], [1.44, 6.61, 29.14], [2.68, 9.41, 29.16], [-3.33, 6.17, 29.25], [-0.25, 5.65, 29.21], [1.1, 8.43, 29.01], [4.01, 8.03, 29.2], [0.28, 9.15, 27.23], [6.88, 2.13, 27.52], [9.9, 1.63, 27.56], [-2.91, 9.52, 27.58], [5.17, 1.25, 27.56], [8.23, 0.63, 27.52], [-4.42, 8.44, 27.58], [-1.54, 8.18, 27.69], [8.81, 4.25, 25.89], [-1.61, 6.92, 26.31], [1.39, 6.54, 26.05], [3.06, 9.16, 26.15], [-3.21, 6.07, 26.23], [-0.23, 5.69, 26.16], [1.49, 8.33, 25.56], [4.41, 7.96, 26.17], [3.03, 4.14, 43.83], [4.01, 6.79, 43.25], [6.93, 6.74, 43.39], [-0.08, 4.3, 43.37], [2.41, 6.04, 43.54], [5.44, 5.69, 43.48], [-1.67, 3.56, 43.77], [1.32, 3.2, 43.5], [5.82, 9.14, 42.15], [1.23, 2.11, 42.02], [4.27, 1.66, 42.04], [5.51, 4.52, 42.01], [-0.49, 1.27, 42.01], [2.58, 0.69, 42.0], [3.95, 3.49, 42.13], [6.86, 3.17, 41.96], [2.96, 4.17, 40.47], [4.0, 7.02, 40.36], [7.1, 6.63, 40.4], [-0.17, 4.53, 40.38], [2.31, 6.15, 40.4], [5.41, 5.63, 40.4], [-1.76, 3.54, 40.47], [1.16, 3.14, 40.39], [5.77, 9.1, 38.81], [1.15, 2.11, 38.81], [4.25, 1.71, 38.81], [5.5, 4.55, 38.81], [-0.54, 1.23, 38.81], [2.56, 0.73, 38.81], [3.93, 3.53, 38.81], [6.82, 3.14, 38.81], [2.93, 4.18, 37.2], [3.99, 7.02, 37.2], [7.09, 6.63, 37.2], [-0.18, 4.55, 37.2], [2.3, 6.15, 37.2], [5.4, 5.65, 37.2], [-1.75, 3.53, 37.2], [1.14, 3.14, 37.2], [5.77, 9.1, 35.59], [1.15, 2.11, 35.59], [4.25, 1.71, 35.59], [5.5, 4.55, 35.59], [-0.54, 1.23, 35.59], [2.56, 0.73, 35.59], [3.93, 3.53, 35.59], [6.82, 3.14, 35.59], [2.93, 4.18, 33.98], [3.99, 7.02, 33.98], [7.09, 6.63, 33.98], [-0.18, 4.55, 33.98], [2.3, 6.15, 33.98], [5.4, 5.65, 33.98], [-1.75, 3.53, 33.98], [1.14, 3.14, 33.98], [5.77, 9.1, 32.37], [1.15, 2.11, 32.37], [4.25, 1.71, 32.37], [5.5, 4.55, 32.37], [-0.54, 1.23, 32.37], [2.56, 0.73, 32.37], [3.93, 3.53, 32.37], [6.82, 3.14, 32.37], [2.95, 4.19, 30.71], [4.0, 7.01, 30.78], [7.09, 6.63, 30.78], [-0.18, 4.54, 30.78], [2.3, 6.15, 30.77], [5.4, 5.62, 30.77], [-1.75, 3.52, 30.75], [1.15, 3.15, 30.79], [5.8, 9.09, 29.1], [1.17, 2.1, 29.2], [4.29, 1.7, 29.17], [5.53, 4.49, 29.17], [-0.53, 1.22, 29.19], [2.59, 0.75, 29.2], [3.93, 3.52, 29.07], [6.85, 3.11, 29.19], [3.01, 4.13, 27.34], [4.11, 6.92, 27.62], [7.14, 6.59, 27.63], [-0.13, 4.54, 27.62], [2.39, 6.08, 27.56], [5.47, 5.58, 27.6], [-1.66, 3.46, 27.53], [1.18, 3.16, 27.62], [6.06, 9.03, 25.89], [0.99, 1.98, 26.21], [4.15, 1.76, 26.05], [5.67, 4.47, 26.04], [10.76, 0.99, 26.04], [2.49, 0.88, 26.06], [4.06, 3.56, 25.57], [7.04, 3.32, 26.13]], "relaxed_positions_A": [[1.9, 1.1, 6.57], [0.0, 2.19, 7.63], [0.0, 0.0, 8.2], [0.0, 2.19, 9.88], [9.46, 3.28, 10.45], [1.89, 1.09, 11.51], [1.89, 3.28, 12.86], [1.89, 1.09, 13.91], [0.0, 2.19, 14.46], [1.89, 1.09, 16.18], [0.0, 2.19, 16.74], [0.0, 0.0, 17.78], [0.01, 2.21, 19.18], [-1.82, 3.28, 20.23], [1.93, 1.1, 20.78], [2.03, 3.26, 22.53], [1.94, 1.06, 23.11], [0.77, 2.87, 24.61], [0.0, 4.38, 6.57], [-1.89, 5.46, 7.63], [-1.89, 3.28, 8.2], [-1.89, 5.47, 9.88], [7.57, 6.56, 10.45], [0.0, 4.37, 11.51], [0.0, 6.56, 12.86], [0.0, 4.37, 13.91], [-1.89, 5.46, 14.46], [0.0, 4.37, 16.18], [-1.89, 5.46, 16.74], [-1.89, 3.28, 17.78], [-1.89, 5.44, 19.18], [7.54, 6.53, 20.16], [0.07, 4.43, 20.84], [-0.01, 6.67, 22.56], [0.07, 4.49, 23.12], [-2.0, 5.29, 23.85], [-1.89, 7.65, 6.57], [-3.79, 8.74, 7.63], [-3.78, 6.56, 8.2], [-3.79, 8.74, 9.88], [11.36, 0.0, 10.45], [-1.89, 7.65, 11.51], [-1.89, 9.84, 12.86], [-1.89, 7.65, 13.91], [-3.79, 8.74, 14.46], [-1.89, 7.65, 16.18], [-3.79, 8.74, 16.74], [-3.79, 6.56, 17.78], [-3.81, 8.74, 19.15], [0.03, 0.03, 20.2], [-1.95, 7.63, 20.74], [-1.88, 9.82, 22.52], [-2.07, 7.56, 22.98], [-4.05, 8.6, 24.09], [5.68, 1.1, 6.57], [3.79, 2.19, 7.63], [3.79, 0.0, 8.2], [3.79, 2.19, 9.88], [1.89, 3.28, 10.45], [5.68, 1.09, 11.51], [5.68, 3.28, 12.86], [5.68, 1.09, 13.91], [3.79, 2.19, 14.46], [5.68, 1.09, 16.18], [3.79, 2.19, 16.74], [3.79, 0.0, 17.78], [3.77, 2.17, 19.12], [1.94, 3.3, 20.25], [5.66, 1.1, 20.66], [5.55, 3.28, 22.47], [5.77, 1.12, 22.89], [5.12, 0.82, 24.91], [3.79, 4.38, 6.57], [1.89, 5.46, 7.63], [1.89, 3.28, 8.2], [1.89, 5.47, 9.88], [-0.0, 6.56, 10.45], [3.79, 4.37, 11.51], [3.79, 6.56, 12.86], [3.79, 4.37, 13.91], [1.89, 5.46, 14.46], [3.79, 4.37, 16.18], [1.89, 5.46, 16.74], [1.89, 3.28, 17.78], [1.87, 5.46, 19.13], [0.02, 6.58, 20.23], [3.79, 4.38, 20.68], [3.75, 6.47, 22.51], [3.78, 4.38, 23.29], [1.96, 5.65, 24.4], [1.9, 7.65, 6.57], [0.0, 8.74, 7.63], [0.0, 6.56, 8.2], [0.0, 8.74, 9.88], [3.79, 0.0, 10.45], [1.89, 7.65, 11.51], [1.89, 9.84, 12.86], [1.89, 7.65, 13.91], [0.0, 8.74, 14.46], [1.89, 7.65, 16.18], [0.0, 8.74, 16.74], [0.0, 6.56, 17.78], [-0.02, 8.73, 19.15], [-1.91, 9.83, 20.19], [1.9, 7.63, 20.73], [1.81, 9.78, 22.38], [1.92, 7.71, 23.15], [-1.35, 8.08, 24.93], [9.47, 1.1, 6.57], [7.57, 2.19, 7.63], [7.57, 0.0, 8.2], [7.57, 2.19, 9.88], [5.68, 3.28, 10.45], [9.47, 1.09, 11.51], [9.47, 3.28, 12.86], [9.47, 1.09, 13.91], [7.57, 2.19, 14.46], [9.47, 1.09, 16.18], [7.57, 2.19, 16.74], [7.57, 0.0, 17.78], [7.6, 2.18, 19.13], [5.63, 3.28, 20.15], [9.46, 1.07, 20.74], [-1.68, 3.22, 22.5], [9.45, 1.08, 22.96], [7.64, 2.13, 23.7], [7.57, 4.38, 6.57], [5.68, 5.46, 7.63], [5.68, 3.28, 8.2], [5.68, 5.47, 9.88], [3.79, 6.56, 10.45], [7.57, 4.37, 11.51], [7.57, 6.56, 12.86], [7.57, 4.37, 13.91], [5.68, 5.46, 14.46], [7.57, 4.37, 16.18], [5.68, 5.46, 16.74], [5.68, 3.28, 17.78], [5.71, 5.47, 19.14], [3.74, 6.53, 20.19], [7.59, 4.29, 20.77], [7.43, 6.47, 22.39], [7.5, 4.29, 22.95], [5.75, 5.43, 24.31], [5.68, 7.65, 6.57], [3.79, 8.74, 7.63], [3.79, 6.56, 8.2], [3.79, 8.74, 9.88], [7.57, 0.0, 10.45], [5.68, 7.65, 11.51], [5.68, 9.84, 12.86], [5.68, 7.65, 13.91], [3.79, 8.74, 14.46], [5.68, 7.65, 16.18], [3.79, 8.74, 16.74], [3.79, 6.56, 17.78], [3.79, 8.75, 19.13], [1.89, 9.8, 20.14], [5.63, 7.68, 20.75], [0.08, 0.12, 22.48], [5.59, 7.6, 22.95], [3.81, 8.84, 23.71], [0.19, 9.08, 43.8], [6.85, 1.89, 43.21], [9.77, 1.84, 43.35], [-2.92, 9.25, 43.33], [5.25, 1.14, 43.5], [8.29, 0.8, 43.45], [-4.51, 8.51, 43.74], [-1.52, 8.15, 43.46], [8.66, 4.25, 42.12], [-1.61, 7.06, 41.99], [1.44, 6.6, 42.01], [2.68, 9.46, 41.98], [-3.33, 6.22, 41.98], [-0.26, 5.64, 41.97], [1.12, 8.44, 42.09], [4.03, 8.12, 41.92], [0.12, 9.12, 40.43], [6.85, 2.13, 40.33], [9.94, 1.74, 40.37], [-3.01, 9.47, 40.34], [5.15, 1.26, 40.37], [8.25, 0.74, 40.37], [-4.59, 8.48, 40.43], [-1.67, 8.08, 40.35], [8.61, 4.21, 38.77], [-1.69, 7.05, 38.77], [1.42, 6.65, 38.77], [2.67, 9.49, 38.77], [-3.37, 6.18, 38.77], [-0.27, 5.67, 38.77], [1.1, 8.47, 38.77], [3.98, 8.08, 38.77], [0.09, 9.13, 37.16], [6.83, 2.13, 37.16], [9.93, 1.74, 37.16], [-3.01, 9.49, 37.16], [5.14, 1.26, 37.16], [8.25, 0.75, 37.16], [-4.58, 8.47, 37.16], [-1.7, 8.08, 37.16], [8.61, 4.21, 35.55], [-1.69, 7.05, 35.55], [1.42, 6.65, 35.55], [2.67, 9.49, 35.55], [-3.37, 6.18, 35.55], [-0.27, 5.67, 35.55], [1.1, 8.47, 35.55], [3.98, 8.08, 35.55], [0.09, 9.13, 33.94], [6.83, 2.13, 33.94], [9.93, 1.74, 33.94], [-3.01, 9.49, 33.94], [5.14, 1.26, 33.94], [8.25, 0.75, 33.94], [-4.58, 8.47, 33.94], [-1.7, 8.08, 33.94], [8.61, 4.21, 32.33], [-1.69, 7.05, 32.33], [1.42, 6.65, 32.33], [2.67, 9.49, 32.33], [-3.37, 6.18, 32.33], [-0.27, 5.67, 32.33], [1.1, 8.47, 32.33], [3.98, 8.08, 32.33], [0.15, 9.13, 30.65], [6.85, 2.13, 30.73], [9.93, 1.72, 30.72], [-3.0, 9.49, 30.74], [5.16, 1.26, 30.73], [8.24, 0.72, 30.71], [-4.58, 8.47, 30.72], [-1.65, 8.12, 30.77], [8.64, 4.22, 29.07], [-1.64, 7.09, 29.19], [1.43, 6.63, 29.11], [2.68, 9.43, 29.13], [-3.33, 6.2, 29.2], [-0.26, 5.67, 29.17], [1.1, 8.46, 28.96], [4.02, 8.06, 29.15], [0.27, 9.19, 27.2], [6.89, 2.17, 27.47], [9.9, 1.64, 27.51], [-2.92, 9.53, 27.55], [5.18, 1.29, 27.52], [8.23, 0.64, 27.47], [-4.43, 8.46, 27.53], [-1.54, 8.21, 27.64], [8.83, 4.28, 25.85], [-1.62, 6.95, 26.28], [1.36, 6.55, 26.03], [3.02, 9.15, 26.14], [-3.22, 6.12, 26.14], [-0.25, 5.69, 26.09], [1.48, 8.33, 25.49], [4.39, 7.97, 26.09], [3.03, 4.16, 43.8], [4.01, 6.81, 43.21], [6.93, 6.76, 43.35], [-0.08, 4.33, 43.33], [2.41, 6.06, 43.5], [5.45, 5.72, 43.45], [-1.67, 3.59, 43.74], [1.32, 3.23, 43.46], [5.82, 9.17, 42.12], [1.23, 2.14, 41.99], [4.27, 1.68, 42.01], [5.52, 4.54, 41.98], [-0.49, 1.3, 41.98], [2.58, 0.72, 41.97], [3.96, 3.52, 42.09], [6.87, 3.2, 41.92], [2.96, 4.2, 40.43], [4.01, 7.04, 40.33], [7.1, 6.66, 40.37], [-0.17, 4.55, 40.34], [2.31, 6.17, 40.37], [5.41, 5.66, 40.37], [-1.76, 3.56, 40.43], [1.17, 3.17, 40.35], [5.77, 9.13, 38.77], [1.15, 2.13, 38.77], [4.26, 1.74, 38.77], [5.51, 4.57, 38.77], [-0.54, 1.26, 38.77], [2.57, 0.75, 38.77], [3.94, 3.56, 38.77], [6.82, 3.17, 38.77], [2.93, 4.21, 37.16], [3.99, 7.05, 37.16], [7.1, 6.65, 37.16], [-0.17, 4.57, 37.16], [2.3, 6.18, 37.16], [5.41, 5.67, 37.16], [-1.74, 3.56, 37.16], [1.14, 3.17, 37.16], [5.77, 9.13, 35.55], [1.15, 2.13, 35.55], [4.26, 1.74, 35.55], [5.51, 4.57, 35.55], [-0.54, 1.26, 35.55], [2.57, 0.75, 35.55], [3.94, 3.56, 35.55], [6.82, 3.17, 35.55], [2.93, 4.21, 33.94], [3.99, 7.05, 33.94], [7.1, 6.65, 33.94], [-0.17, 4.57, 33.94], [2.3, 6.18, 33.94], [5.41, 5.67, 33.94], [-1.74, 3.56, 33.94], [1.14, 3.17, 33.94], [5.77, 9.13, 32.33], [1.15, 2.13, 32.33], [4.26, 1.74, 32.33], [5.51, 4.57, 32.33], [-0.54, 1.26, 32.33], [2.57, 0.75, 32.33], [3.94, 3.56, 32.33], [6.82, 3.17, 32.33], [2.96, 4.22, 30.68], [4.0, 7.04, 30.74], [7.09, 6.65, 30.75], [-0.17, 4.56, 30.75], [2.31, 6.19, 30.72], [5.4, 5.65, 30.72], [-1.75, 3.54, 30.71], [1.17, 3.19, 30.74], [5.81, 9.12, 29.08], [1.17, 2.13, 29.17], [4.28, 1.72, 29.13], [5.53, 4.52, 29.14], [-0.53, 1.25, 29.13], [2.59, 0.77, 29.15], [3.93, 3.55, 29.02], [6.87, 3.14, 29.14], [3.01, 4.16, 27.32], [4.12, 6.95, 27.58], [7.15, 6.61, 27.58], [-0.14, 4.55, 27.59], [2.39, 6.12, 27.52], [5.47, 5.59, 27.55], [-1.67, 3.48, 27.49], [1.19, 3.19, 27.57], [6.06, 9.04, 25.84], [0.99, 2.0, 26.18], [4.14, 1.77, 26.03], [5.68, 4.49, 26.01], [10.77, 1.02, 25.98], [2.48, 0.9, 25.97], [4.06, 3.58, 25.52], [7.06, 3.34, 26.04]], "largest_force_eV_per_A": 0.053}, "notes_on_the_results": {"warnings": ["The joined cell has rearranged, moving an atom of F in YOF by 2.1 Å, and another search could end elsewhere.", "The crystals have begun to react or mix, and the values include that. These atoms have lost at least half of their shortest bonds to their own crystal, and are bonded to the other: 2 F of YOF (from Y to Al)."]}, "run_times": ["structure search with the learned potential PET-MAD and D3 (354 atoms): 1,404 s on 16 vCPUs (AMD EPYC).", "r²SCAN+rVV10 potentials and edges of a bulk crystal in our DFT code, 2 runs (6 to 8 atoms): 4 to 11 s each on 16 vCPUs (AMD EPYC).", "HSE06 band edges of a bulk crystal in our DFT code, 2 runs (6 to 8 atoms): 8 to 9 s each on 16 vCPUs (AMD EPYC).", "r²SCAN+rVV10 relaxation of a slab in our DFT code, 3 runs (162 to 354 atoms): 145 to 1,703 s each on 16 vCPUs (Intel Xeon).", "r²SCAN+rVV10 single point of a slab in our DFT code, 3 runs (162 to 354 atoms): 59 to 701 s each on 16 vCPUs (Intel Xeon)."]}